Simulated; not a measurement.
{"material": "Fm-3m HfN(100) on I4/mmm Dy₂O₂Te(103)", "family": "metals on semiconductors and insulators", "design": {"substrate": "Dy2O2Te", "film": "HfN", "fit": 1}, "method": "One abrupt interface between two stoichiometric slabs in vacuum, at 0 K, with the film strained to the substrate. Indices are on the axes of each space group's standard setting. Each crystal was relaxed beforehand in r²SCAN+rVV10 in VASP. The learned potential PET-MAD ranked its faces and endings, and with D3 chose the arrangement, and but for magnetic metals and some other magnets set the film's thinning and inner displacements and each slab's far face, which DFT holds as they are. r²SCAN+rVV10 in our DFT code (PAW, 480 eV, dipole correction) relaxed up to 6 Å on each side of the interface, and the same atoms of each slab alone, for up to three pairs of endings. The values are those of the pair with the highest work of separation less the cost of its two cuts, which is the potential's less what the bare slabs gain in DFT. Band edges are those of the unstrained bulk crystals in HSE06, plus any spin–orbit shift from r²SCAN in VASP, lined up by the atoms' potentials in each slab's middle, and followed to the interface along any field there.", "check_against_measurements": {"summary": "The barriers were compared with published measurements on 249 pairs, whatever face was measured and with a pair's two barriers related by its measured gap, and were 0.45 eV off for electrons and 0.53 for holes (root mean square), with the largest misses on wide gaps. Their differences between two substrates under one metal beat predicting none, though for electrons only narrowly without the gaps of over 5 eV, but those between two metals on one substrate didn't: they were 0.44 eV off against 0.38, though 70% of those measured at 0.2 eV or more had the right sign. The works were compared with those of 62 pairs, mostly from liquid drops on ceramics or glass and then raised by 28% (the median by which the solid metals' calculated surface energies exceed their liquids' measured surface tensions), and were 0.76 J/m² too high on average, most of all on nitrides, SiC and diamond, and their differences were worse than predicting none (1.04 against 0.54 J/m²). The dipole is unchecked. Where two metals' barriers were calculated to differ by 0.65 eV or more, the measured difference was typically a third of that, so a ranking of metals is the calculation's, and may not hold in real contacts. The 25 electron barriers that were calculated at 0.6 eV or less, with 1.5 eV or more for holes, were 0.5 eV too low on average. About a fifth of the library was added after this comparison: most of its magnets, ordered alloys and semimetals, every crystal of over 24 atoms, and those with Pr, Nd or a noble gas. Eleven electron barriers with those metals, seven of them Cr's, were then 0.77 eV off, or 0.43 without Cr on BN, which was 2.2 eV too low. Three more were stopped unfinished.", "properties": {"electron barrier": {"bar": "missed, with an error in a change of substrate of 0.63 eV, against a bar of 0.40 and 1.31 for predicting no change", "least_change_taken_as_resolved": "0.65 eV"}, "hole barrier": {"bar": "missed, with an error in a change of substrate of 0.80 eV, against a bar of 0.40 and 1.71 for predicting no change", "least_change_taken_as_resolved": "0.8 eV"}}, "failed": {"a barrier's change between two metals on one substrate": "an error of 0.44 eV, against a bar of 0.40 and 0.38 for predicting no change", "work of separation": "an error in a change of 1.04 J/m², against a bar of 0.45 and 0.54 for predicting no change"}}, "known_limit": "Against measurements of liquid metals on crystals with a gap, this method's works of separation did worse than predicting no change. They are those of ideal, clean faces, and can be many times the measured ones, above all on diamond, SiC and nitrides. Where our DFT code holds a lanthanide's 4f shell in the core, it uses pslibrary's PAW files with an added f projector. That projector was set by agreement with VASP, so a repeat in VASP isn't wholly independent.", "warnings": ["The 4f electrons of Dy are held in the core, as for a trivalent atom, by pslibrary's PAW files with an added f projector that was set by agreement with VASP.", "Nothing tests how far the two crystals would react in time, or whether this interface could be grown. Other faces, endings or oxygen contents can give very different values."], "caution": "Some of these results are doubtful; see the notes after them.", "substrate": {"formula": "Dy2O2Te", "space_group": "I4/mmm", "lattice_lengths_A": [3.899, 3.899, 12.369], "face": "(103)", "cells_in_the_ending": 1, "outer_planes_before_relaxing": "O, Dy₂Te at 0.7 Å, O at 1.4 Å, O at 2.8 Å", "on_the_relaxed_bare_face": "each element's outermost atom lies at a depth of 0.0 Å for O, 0.6 Å for Te and 0.7 Å for Dy", "hse06_gap_eV": 1.67, "r2scan_rvv10_gap_without_spin_orbit_coupling_eV": 1.45, "spin_orbit_coupling_included": true, "bare_ionisation_energy_eV": 4.56, "bare_electron_affinity_eV": 2.89}, "film": {"formula": "HfN", "space_group": "Fm-3m", "lattice_lengths_A": [4.514, 4.514, 4.514], "face": "(100)", "cells_in_the_ending": 1, "outer_planes_before_relaxing": "HfN, HfN at 2.3 Å", "on_the_relaxed_bare_face": "each element's outermost atom lies at a depth of 0.0 Å for N and 0.2 Å for Hf", "note": "The lattice lengths are the unstrained crystal's, and the bare levels the strained film's.", "bare_work_function_eV": 2.21}, "fit": "10 cells of HfN(100) on 3 of Dy₂O₂Te(103), with [010] along [3-1-1], in 99.5 Å² and 240 atoms; the film is strained by +1.8% and −4.0% in the plane and +0.6% along its normal", "values": {"electron_barrier_eV": 0.01, "hole_barrier_eV": 1.66, "work_of_separation_J_per_m2": 1.36, "shortest_distance_across_A": 2.1, "interface_dipole_eV": -0.7}, "standard_errors": {"electron_barrier_eV": 0.2, "hole_barrier_eV": 0.2, "interface_dipole_eV": 0.2}, "definitions": {"electron_barrier_eV": "The substrate's conduction edge less the Fermi level.", "hole_barrier_eV": "The Fermi level less the substrate's valence edge.", "work_of_separation_J_per_m2": "The energy to part the interface into two relaxed slabs, with the film still strained.", "shortest_distance_across_A": "The shortest distance between an atom of the substrate and one of the film.", "interface_dipole_eV": "How far joining raises the film's levels against the substrate's, from where a common vacuum level puts them.", "standard_errors": "Rough allowances for tied endings, a field in a slab, charge in r²SCAN's bands or a semimetal's gap on the k-mesh. They aren't statistical, and leave out the method's own error."}, "search": ["the learned potential PET-MAD, with D3's dispersion, relaxed 32 placings, and has a work of separation of 1.29 J/m² for this one", "Dy₂O₂Te ends, before relaxing and in one cell of its face, in O, Dy₂Te at 0.7 Å, O at 1.4 Å, O at 2.8 Å", "HfN ends, before relaxing and in one cell of its face, in HfN, HfN at 2.3 Å", "the potential has no spin, and was given Y in place of Dy"], "other_endings": [], "bonding": "shortest distance across 2.10 Å (Hf–O, the film's atom first); contacts within 1.17 times their covalent radii and 0.7 Å of both atoms' shortest: Hf–O 3.0 per nm² at 2.10–2.19 Å, N–Dy 3.0 per nm² at 2.69–2.79 Å, Hf–Te 3.0 per nm² at 3.08–3.20 Å, Hf–Dy 3.0 per nm² at 3.36–3.67 Å", "structure": {"cell_A": [[1.949, 8.511, 0.0], [-11.696, 0.0, 0.0], [0.0, 0.0, 48.0]], "symbols": "O Dy Te Dy O O Dy Te Dy O O Dy Te Dy O O Dy Te Dy O O Dy Te Dy O O Dy Te Dy O O Dy Te Dy O O Dy Te Dy O O Dy Te Dy O O Dy Te Dy O O Dy Te Dy O O Dy Te Dy O O Dy Te Dy O O Dy Te Dy O O Dy Te Dy O O Dy Te Dy O O Dy Te Dy O O Dy Te Dy O O Dy Te Dy O O Dy Te Dy O O Dy Te Dy O O Dy Te Dy O O Dy Te Dy O O Dy Te Dy O Hf N Hf N Hf N Hf N Hf N Hf N Hf N Hf N Hf N Hf N Hf N Hf N Hf N Hf N Hf N Hf N Hf N Hf N Hf N Hf N Hf N Hf N Hf N Hf N Hf N Hf N Hf N Hf N Hf N Hf N Hf N Hf N Hf N Hf N Hf N Hf N Hf N Hf N Hf N Hf N Hf N Hf N Hf N Hf N Hf N Hf N Hf N Hf N Hf N Hf N Hf N Hf N Hf N Hf N Hf N Hf N Hf N Hf N Hf N Hf N", "substrate_atoms": 120, "positions_from_the_learned_potential_A": [[-5.85, 6.58, 6.56], [-5.85, 4.47, 7.34], [-7.8, 1.75, 7.22], [-7.8, 7.36, 7.27], [-7.8, 5.29, 8.0], [-5.85, 4.0, 9.46], [-5.85, 1.83, 10.02], [-5.85, 7.58, 10.06], [-7.8, 4.77, 10.2], [-7.8, 2.64, 10.81], [-5.85, 1.29, 12.21], [-7.8, 7.68, 12.88], [-5.85, 4.88, 12.92], [-7.8, 2.08, 12.96], [-5.85, 8.47, 13.63], [-7.8, 7.13, 15.05], [-7.8, 5.0, 15.72], [-5.85, 2.2, 15.75], [-5.85, 7.92, 15.79], [-5.85, 5.79, 16.46], [-7.8, 4.45, 17.88], [-7.8, 2.32, 18.55], [-7.8, 8.04, 18.59], [-5.85, 5.24, 18.62], [-5.85, 3.11, 19.29], [-7.8, 1.77, 20.71], [-5.85, 8.15, 21.38], [-7.8, 5.36, 21.42], [-5.85, 2.56, 21.46], [-5.85, 0.43, 22.13], [-5.86, 7.6, 23.54], [-5.83, 5.48, 24.09], [-7.77, 2.6, 24.33], [-7.81, 8.37, 24.27], [-7.83, 6.19, 24.89], [-5.84, 4.93, 26.27], [-5.73, 2.81, 26.83], [-6.12, 8.31, 27.09], [-7.73, 5.65, 26.97], [-7.61, 3.26, 27.81], [-1.95, 6.58, 6.56], [-1.95, 4.47, 7.34], [-3.91, 1.75, 7.22], [-3.9, 7.36, 7.27], [-3.9, 5.29, 8.0], [-1.95, 4.0, 9.46], [-1.95, 1.83, 10.02], [-1.95, 7.58, 10.06], [-3.9, 4.77, 10.2], [-3.9, 2.64, 10.81], [-1.95, 1.29, 12.21], [-3.9, 7.68, 12.88], [-1.95, 4.88, 12.92], [-3.9, 2.08, 12.96], [-1.95, 8.47, 13.63], [-3.9, 7.13, 15.05], [-3.9, 5.0, 15.72], [-1.95, 2.2, 15.75], [-1.95, 7.92, 15.79], [-1.95, 5.79, 16.46], [-3.9, 4.45, 17.88], [-3.9, 2.32, 18.55], [-3.9, 8.04, 18.59], [-1.95, 5.24, 18.62], [-1.95, 3.11, 19.29], [-3.9, 1.77, 20.71], [-1.95, 8.15, 21.38], [-3.9, 5.36, 21.42], [-1.95, 2.56, 21.46], [-1.95, 0.43, 22.13], [-1.93, 7.62, 23.57], [-1.93, 5.51, 24.2], [-3.82, 2.72, 24.28], [-3.91, 8.4, 24.26], [-3.9, 6.27, 24.9], [-1.95, 5.06, 26.49], [-2.03, 2.98, 27.02], [-4.16, 0.14, 27.08], [-3.97, 5.94, 27.07], [-4.03, 3.82, 27.85], [-9.74, 6.58, 6.56], [-9.75, 4.47, 7.34], [-0.01, 1.75, 7.22], [-0.0, 7.36, 7.27], [-0.0, 5.29, 8.0], [-9.75, 4.0, 9.46], [-9.75, 1.83, 10.02], [-9.74, 7.58, 10.06], [-0.0, 4.77, 10.2], [-0.0, 2.64, 10.81], [-9.75, 1.29, 12.21], [0.0, 7.68, 12.88], [-9.75, 4.88, 12.92], [-0.0, 2.08, 12.96], [-9.75, 8.47, 13.63], [0.0, 7.13, 15.05], [0.0, 5.0, 15.72], [-9.75, 2.2, 15.75], [-9.75, 7.92, 15.79], [-9.75, 5.79, 16.46], [0.0, 4.45, 17.88], [0.0, 2.32, 18.55], [-0.0, 8.04, 18.59], [-9.75, 5.24, 18.62], [-9.75, 3.11, 19.29], [0.0, 1.77, 20.71], [-9.75, 8.15, 21.38], [-0.0, 5.36, 21.42], [-9.75, 2.56, 21.46], [-9.75, 0.43, 22.13], [-9.76, 7.58, 23.55], [-9.78, 5.45, 24.16], [0.03, 2.66, 24.38], [0.01, 8.4, 24.29], [0.02, 6.25, 24.99], [-9.7, 4.83, 26.46], [-9.7, 2.74, 27.12], [1.71, 8.48, 27.13], [0.09, 5.71, 27.13], [-0.03, 3.51, 27.83], [-2.24, 3.92, 41.23], [-0.0, 3.5, 41.44], [-0.01, 3.49, 39.06], [-2.25, 3.92, 39.08], [-2.25, 3.92, 36.8], [-0.01, 3.5, 36.8], [-0.0, 3.5, 34.53], [-2.25, 3.92, 34.57], [-2.25, 3.91, 32.3], [-0.02, 3.49, 32.25], [-0.03, 3.48, 29.96], [-2.23, 3.87, 29.97], [-4.0, 6.47, 41.23], [-1.76, 6.05, 41.44], [-1.76, 6.05, 39.06], [-4.0, 6.47, 39.08], [-4.0, 6.47, 36.8], [-1.76, 6.05, 36.8], [-1.77, 6.04, 34.52], [-4.0, 6.47, 34.53], [-4.01, 6.46, 32.23], [-1.76, 6.04, 32.27], [-1.76, 6.06, 30.15], [-3.97, 6.45, 29.77], [-1.27, 8.18, 41.23], [0.97, 7.75, 41.44], [0.97, 7.75, 39.06], [-1.27, 8.18, 39.08], [-1.27, 8.18, 36.8], [0.97, 7.75, 36.8], [0.97, 7.74, 34.53], [-1.27, 8.17, 34.59], [-1.28, 8.16, 32.34], [0.97, 7.74, 32.25], [1.0, 7.77, 30.04], [-1.25, 8.16, 30.1], [-4.97, 2.22, 41.23], [-2.73, 1.79, 41.44], [-2.73, 1.79, 39.06], [-4.98, 2.22, 39.08], [-4.98, 2.22, 36.8], [-2.74, 1.79, 36.8], [-2.74, 1.79, 34.53], [-4.98, 2.22, 34.57], [-5.01, 2.22, 32.29], [-2.74, 1.78, 32.29], [-2.74, 1.73, 30.19], [-5.02, 2.2, 29.99], [-6.73, 4.77, 41.23], [-4.49, 4.35, 41.44], [-4.49, 4.35, 39.06], [-6.73, 4.77, 39.08], [-6.73, 4.77, 36.8], [-4.49, 4.35, 36.8], [-4.5, 4.35, 34.51], [-6.73, 4.77, 34.55], [-6.71, 4.78, 32.26], [-4.49, 4.34, 32.22], [-4.44, 4.27, 29.94], [-6.74, 4.82, 29.97], [-8.48, 7.33, 41.23], [-6.24, 6.9, 41.44], [-6.24, 6.9, 39.06], [-8.48, 7.32, 39.08], [-8.49, 7.33, 36.8], [-6.24, 6.9, 36.8], [-6.24, 6.9, 34.51], [-8.48, 7.33, 34.58], [-8.47, 7.32, 32.31], [-6.23, 6.91, 32.2], [-6.21, 6.95, 30.0], [-8.46, 7.31, 30.01], [-7.7, 0.52, 41.23], [-5.46, 0.09, 41.44], [-5.46, 0.09, 39.06], [-7.7, 0.52, 39.08], [-7.71, 0.52, 36.8], [-5.46, 0.09, 36.8], [-5.47, 0.09, 34.51], [-7.7, 0.52, 34.58], [-7.69, 0.53, 32.31], [-5.46, 0.08, 32.2], [-5.43, 0.09, 30.0], [-7.68, 0.56, 30.1], [-9.46, 3.07, 41.23], [-7.22, 2.65, 41.44], [-7.22, 2.64, 39.06], [-9.46, 3.07, 39.08], [-9.46, 3.07, 36.8], [-7.22, 2.64, 36.8], [-7.21, 2.65, 34.52], [-9.46, 3.07, 34.55], [-9.47, 3.07, 32.27], [-7.23, 2.66, 32.21], [-7.3, 2.7, 29.91], [-9.5, 3.06, 29.87], [0.48, 5.62, 41.23], [-8.97, 5.2, 41.44], [-8.97, 5.2, 39.06], [0.48, 5.62, 39.08], [0.48, 5.62, 36.8], [-8.97, 5.2, 36.8], [-8.97, 5.2, 34.52], [0.48, 5.62, 34.54], [0.48, 5.61, 32.26], [-8.97, 5.2, 32.28], [-9.01, 5.22, 30.17], [0.45, 5.65, 29.83], [-0.49, 1.37, 41.23], [-9.94, 0.94, 41.44], [-9.95, 0.94, 39.06], [-0.49, 1.37, 39.08], [-0.49, 1.37, 36.8], [-9.95, 0.94, 36.8], [-9.94, 0.94, 34.52], [-0.49, 1.37, 34.59], [-0.49, 1.37, 32.34], [-9.94, 0.95, 32.25], [-9.96, 0.9, 30.13], [-0.51, 1.37, 30.11]], "relaxed_positions_A": [[-5.85, 6.58, 6.56], [-5.85, 4.47, 7.34], [-7.8, 1.75, 7.22], [-7.8, 7.36, 7.27], [-7.8, 5.29, 8.0], [-5.85, 4.0, 9.46], [-5.85, 1.83, 10.02], [-5.85, 7.58, 10.06], [-7.8, 4.77, 10.2], [-7.8, 2.64, 10.81], [-5.85, 1.29, 12.21], [-7.8, 7.68, 12.88], [-5.85, 4.88, 12.92], [-7.8, 2.08, 12.96], [-5.85, 8.47, 13.63], [-7.8, 7.13, 15.05], [-7.8, 5.0, 15.72], [-5.85, 2.2, 15.75], [-5.85, 7.92, 15.79], [-5.85, 5.79, 16.46], [-7.8, 4.45, 17.88], [-7.8, 2.32, 18.55], [-7.8, 8.04, 18.59], [-5.85, 5.24, 18.62], [-5.85, 3.11, 19.29], [-7.8, 1.77, 20.71], [-5.85, 8.15, 21.38], [-7.8, 5.36, 21.42], [-5.85, 2.56, 21.46], [-5.85, 0.43, 22.13], [-5.86, 7.6, 23.53], [-5.83, 5.48, 24.13], [-7.71, 2.59, 24.32], [-7.81, 8.35, 24.29], [-7.83, 6.19, 24.86], [-5.82, 4.93, 26.3], [-5.68, 2.83, 26.86], [-6.19, 8.28, 27.12], [-7.78, 5.58, 26.98], [-7.56, 3.2, 27.82], [-1.95, 6.58, 6.56], [-1.95, 4.47, 7.34], [-3.91, 1.75, 7.22], [-3.9, 7.36, 7.27], [-3.9, 5.29, 8.0], [-1.95, 4.0, 9.46], [-1.95, 1.83, 10.02], [-1.95, 7.58, 10.06], [-3.9, 4.77, 10.2], [-3.9, 2.64, 10.81], [-1.95, 1.29, 12.21], [-3.9, 7.68, 12.88], [-1.95, 4.88, 12.92], [-3.9, 2.08, 12.96], [-1.95, 8.47, 13.63], [-3.9, 7.13, 15.05], [-3.9, 5.0, 15.72], [-1.95, 2.2, 15.75], [-1.95, 7.92, 15.79], [-1.95, 5.79, 16.46], [-3.9, 4.45, 17.88], [-3.9, 2.32, 18.55], [-3.9, 8.04, 18.59], [-1.95, 5.24, 18.62], [-1.95, 3.11, 19.29], [-3.9, 1.77, 20.71], [-1.95, 8.15, 21.38], [-3.9, 5.36, 21.42], [-1.95, 2.56, 21.46], [-1.95, 0.43, 22.13], [-1.93, 7.62, 23.56], [-1.92, 5.5, 24.24], [-3.77, 2.72, 24.27], [-3.9, 8.39, 24.27], [-3.89, 6.28, 24.92], [-1.93, 5.06, 26.46], [-2.02, 2.96, 27.04], [-4.16, 0.14, 27.08], [-3.92, 5.94, 27.1], [-3.99, 3.83, 27.88], [-9.74, 6.58, 6.56], [-9.75, 4.47, 7.34], [-0.01, 1.75, 7.22], [-0.0, 7.36, 7.27], [-0.0, 5.29, 8.0], [-9.75, 4.0, 9.46], [-9.75, 1.83, 10.02], [-9.74, 7.58, 10.06], [-0.0, 4.77, 10.2], [0.0, 2.64, 10.81], [-9.75, 1.29, 12.21], [0.0, 7.68, 12.88], [-9.75, 4.88, 12.92], [0.0, 2.08, 12.96], [-9.75, 8.47, 13.63], [0.0, 7.13, 15.05], [0.0, 5.0, 15.72], [-9.75, 2.2, 15.75], [-9.75, 7.92, 15.79], [-9.75, 5.79, 16.46], [0.0, 4.45, 17.88], [0.0, 2.32, 18.55], [0.0, 8.04, 18.59], [-9.75, 5.24, 18.62], [-9.75, 3.11, 19.29], [0.0, 1.77, 20.71], [-9.75, 8.15, 21.38], [0.0, 5.36, 21.42], [-9.75, 2.56, 21.46], [-9.75, 0.43, 22.13], [-9.76, 7.59, 23.53], [-9.77, 5.43, 24.13], [0.05, 2.65, 24.32], [0.02, 8.4, 24.3], [0.03, 6.26, 24.98], [-9.71, 4.75, 26.27], [-9.68, 2.77, 27.23], [1.7, 8.5, 27.12], [0.15, 5.68, 27.14], [-0.04, 3.51, 27.85], [-2.26, 3.92, 41.26], [-0.02, 3.5, 41.47], [-0.02, 3.5, 39.09], [-2.26, 3.92, 39.11], [-2.26, 3.92, 36.83], [-0.02, 3.5, 36.83], [-0.02, 3.5, 34.52], [-2.27, 3.93, 34.62], [-2.26, 3.91, 32.33], [-0.03, 3.49, 32.22], [-0.06, 3.47, 29.95], [-2.24, 3.91, 30.04], [-4.01, 6.48, 41.26], [-1.77, 6.05, 41.47], [-1.77, 6.05, 39.09], [-4.01, 6.48, 39.11], [-4.01, 6.48, 36.83], [-1.77, 6.05, 36.83], [-1.77, 6.06, 34.51], [-4.01, 6.47, 34.6], [-4.03, 6.47, 32.27], [-1.77, 6.05, 32.23], [-1.78, 6.07, 30.12], [-4.0, 6.45, 29.8], [-1.28, 8.18, 41.26], [0.96, 7.76, 41.47], [0.96, 7.75, 39.09], [-1.28, 8.18, 39.11], [-1.29, 8.18, 36.83], [0.96, 7.75, 36.83], [0.95, 7.76, 34.52], [-1.29, 8.18, 34.63], [-1.28, 8.17, 32.37], [0.95, 7.76, 32.22], [0.98, 7.78, 30.02], [-1.28, 8.17, 30.13], [-4.99, 2.22, 41.26], [-2.74, 1.8, 41.47], [-2.75, 1.79, 39.09], [-4.99, 2.22, 39.11], [-4.99, 2.22, 36.83], [-2.75, 1.8, 36.83], [-2.75, 1.79, 34.52], [-4.98, 2.23, 34.61], [-5.04, 2.23, 32.31], [-2.76, 1.79, 32.24], [-2.78, 1.75, 30.13], [-5.03, 2.21, 30.0], [-6.74, 4.78, 41.26], [-4.5, 4.35, 41.47], [-4.5, 4.35, 39.09], [-6.74, 4.77, 39.11], [-6.74, 4.78, 36.83], [-4.5, 4.35, 36.83], [-4.5, 4.35, 34.5], [-6.75, 4.77, 34.6], [-6.74, 4.78, 32.29], [-4.5, 4.34, 32.2], [-4.48, 4.3, 29.96], [-6.74, 4.81, 30.01], [-8.49, 7.33, 41.26], [-6.25, 6.9, 41.47], [-6.26, 6.9, 39.09], [-8.5, 7.33, 39.11], [-8.5, 7.33, 36.83], [-6.26, 6.9, 36.83], [-6.24, 6.91, 34.51], [-8.49, 7.33, 34.62], [-8.5, 7.31, 32.34], [-6.26, 6.91, 32.2], [-6.24, 6.93, 30.02], [-8.49, 7.32, 30.08], [-7.71, 0.52, 41.26], [-5.47, 0.09, 41.47], [-5.48, 0.09, 39.09], [-7.72, 0.52, 39.11], [-7.72, 0.52, 36.83], [-5.48, 0.09, 36.83], [-5.48, 0.1, 34.51], [-7.73, 0.52, 34.62], [-7.7, 0.53, 32.33], [-5.47, 0.09, 32.19], [-5.47, 0.1, 30.0], [-7.7, 0.55, 30.13], [-9.47, 3.07, 41.26], [-7.23, 2.65, 41.47], [-7.23, 2.65, 39.09], [-9.47, 3.07, 39.11], [-9.47, 3.07, 36.83], [-7.23, 2.65, 36.83], [-7.22, 2.64, 34.51], [-9.47, 3.07, 34.6], [-9.48, 3.08, 32.31], [-7.26, 2.66, 32.19], [-7.29, 2.67, 29.91], [-9.53, 3.05, 29.9], [0.47, 5.63, 41.26], [-8.98, 5.2, 41.47], [-8.98, 5.2, 39.09], [0.47, 5.63, 39.11], [0.47, 5.63, 36.83], [-8.99, 5.2, 36.83], [-8.99, 5.2, 34.51], [0.47, 5.62, 34.61], [0.47, 5.62, 32.3], [-8.97, 5.2, 32.22], [-9.05, 5.22, 30.08], [0.42, 5.64, 29.92], [-0.5, 1.37, 41.26], [-9.96, 0.95, 41.47], [-9.96, 0.94, 39.09], [-0.5, 1.37, 39.11], [-0.51, 1.37, 36.83], [-9.96, 0.95, 36.83], [-9.96, 0.94, 34.52], [-0.51, 1.37, 34.63], [-0.51, 1.38, 32.35], [-9.95, 0.94, 32.24], [-9.98, 0.9, 30.11], [-0.5, 1.37, 30.13]], "largest_force_eV_per_A": 0.032}, "notes_on_the_results": {"warnings": ["The Fermi level has reached r²SCAN's own conduction band, whose carriers hold it back, so the barriers are less sure. The edges are read just behind the relaxed atoms."]}, "run_times": ["structure search with the learned potential PET-MAD and D3 (240 atoms): 213 s on 16 vCPUs (Intel Xeon).", "r²SCAN+rVV10 potentials and edges of a bulk crystal in our DFT code (5 atoms): 16 s on 16 vCPUs (AMD EPYC).", "HSE06 band edges of a bulk crystal in our DFT code (5 atoms): 61 s on 16 vCPUs (AMD EPYC).", "r²SCAN+rVV10 relaxation of a slab in our DFT code, 2 runs (120 to 240 atoms): 76 to 1,253 s each on 16 vCPUs (AMD EPYC).", "r²SCAN+rVV10 single point of a slab in our DFT code (240 atoms): 995 s on 60 vCPUs (Intel Xeon).", "r²SCAN+rVV10 single point of a slab in our DFT code, 2 runs (120 atoms): 176 to 309 s each on 16 vCPUs (AMD EPYC).", "r²SCAN+rVV10 relaxation of a slab in our DFT code (120 atoms): 909 s on 16 vCPUs (AMD EPYC)."]}